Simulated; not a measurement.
{"formula": "Ra2AcOsO6", "space_group": "Fm-3m", "property": "orbital make-up of the electronic states", "method": {"name": "r²SCAN, with Löwdin's projections of the states", "program": "our DFT code", "known_error": "In our tests on 61 crystals, our DFT code and VASP agreed within 0.05 eV on a centre and 1 point on a share nine times in ten, but another choice of orbitals often changes a share by 10 to 60% of itself, and typically moves a centre by 0.1 eV, or by 0.3 for an early metal's d and 0.7 for a metal's p."}, "notes": ["Our DFT code projects the states on free atoms' orbitals, made orthogonal by Löwdin's method, and our own script averages over energy, so counts and shares are approximate.", "A shell's centre is the mean energy of the middle 80% of its filled states, over all its element's atoms, and its marks are the means around their 10% and 90% points. Its count includes its share of the bonds, so a formally empty shell has one too.", "What a shell has below the lowest energy that is counted, as in the 2s bands of N, O and F, is left out, so its count can be short.", "Energies are from the valence-band top, and states are counted down to −12 eV. A shell may have gaps between its marks, so its centre is a mean and needn't be a level. Weight in a distant band can pull a mark far out, and the centre too.", "The shares of the highest filled and the lowest empty state are means over any states that are degenerate with them. Those within 0.3 eV can differ, since a flatter band nearby can outweigh that state.", "The rest of the states lies in shells that aren't named, such as most elements' outer s, or in no orbital, as between the atoms. Most metals' empty p shells aren't projected on, so their neighbours' counts and shares take in part of that weight.", "The empty d shell of Ra is projected on for the shares, and not for the counts.", "The d shells of Ra and Ac are wide enough to take in part of the neighbours' states, so their weight in the filled states can be too high.", "The f shell of Ac is empty in the free atom, so its count is mixed in from other states, and its weight in the filled states depends much on the projection.", "These states are calculated without spin–orbit coupling, which would split Os 5d.", "The remaining notes are on the crystal's structure and ground state.", "Nearly all the compounds of Ra from which the hull is built are copies of like elements' compounds, so a missing competing phase is likelier than usual.", "The magnetic orders were compared without spin–orbit coupling, which is strong on Os, and can change which is lowest.", "r²SCAN can choose the wrong magnetic order, or give one to a crystal that really has none."], "caution": "The crystal's structure or ground state is in some doubt; see the notes after the results.", "structure": {"cell": {"a": 8.792}, "sites": [["Ra", "8c", 0.25, 0.25, 0.25], ["Ac", "4a", 0, 0, 0], ["Os", "4b", 0.5, 0.5, 0.5], ["O", "24e", 0.2761, 0, 0]], "relaxed_in": "r²SCAN", "starting_structure": "a guess, made by putting other elements into another crystal's structure, with its cell estimated from like compounds, by learned potentials and a fit to DFT's volumes"}, "values": {"filled_shells": {"Ac 6d": {"electrons_per_atom": 1.4, "centre_eV": -4.11, "lower_mark_eV": -9.5, "upper_mark_eV": -1.5}, "Ac 5f": {"electrons_per_atom": 0.6, "centre_eV": -3.27, "lower_mark_eV": -8.4, "upper_mark_eV": -1.3}, "Os 5d": {"electrons_per_atom": 5.2, "centre_eV": -4.31, "lower_mark_eV": -6.1, "upper_mark_eV": -0.3}, "O 2p": {"electrons_per_atom": 4.9, "centre_eV": -3.27, "lower_mark_eV": -5.7, "upper_mark_eV": -1.7}}, "shares_within_0.3_eV_of_the_valence_band_top_percent": {"Os 5d": 48, "O 2p": 42, "Ra 6d": 3, "Ac 6d": 2, "Ac 5f": 2, "the rest": 3}, "shares_within_0.3_eV_of_the_conduction_band_bottom_percent": {"Os 5d": 63, "O 2p": 15, "Ac 6d": 13, "Ra 6d": 5, "Ac 5f": 1, "the rest": 3}, "shares_of_the_highest_filled_state_percent": {"Os 5d": 48, "O 2p": 48, "Ra 6d": 3, "the rest": 2}, "shares_of_the_lowest_empty_state_percent": {"Os 5d": 63, "Ac 6d": 17, "O 2p": 10, "Ra 6d": 6, "the rest": 3}}, "ground_state": {"method": "r²SCAN", "program": "our DFT code", "energy_above_hull_meV_per_atom": 0, "magnetic_order": "antiferromagnetic"}, "notes_on_the_results": {"notes": ["The remaining notes are on the crystal's structure and ground state.", "Without a U, the gap in r²SCAN of a compound with moments on an open d shell can be several times too narrow."]}, "run_times": {"this_property": ["Our DFT code, r²SCAN single point with density of states, 2 runs (20 atoms, 100 k-points, 567-point k-mesh for the density of states, spin-polarised): 41 to 68 s each on 16 vCPUs.", "Of these, the runs added for the analysis of the shells (methods run: r²SCAN) used 18 vCPU-minutes.", "Of these, the runs added for the analysis of the band edges (methods run: r²SCAN) used 11 vCPU-minutes.", "A calculation may also rest on runs that weren't added for it."]}}